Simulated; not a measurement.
{"material": "P4/nmm BaHfN₂(001) on Pa-3 RuSe₂(100)", "family": "junctions of semiconductors and insulators", "design": {"substrate": "RuSe2", "film": "BaHfN2", "fit": 1}, "method": "One abrupt interface between two stoichiometric slabs in vacuum, at 0 K, with the film strained to the substrate. Indices are on the axes of each space group's standard setting. Each crystal was relaxed beforehand in r²SCAN+rVV10 in VASP. The learned potential PET-MAD ranked its faces and endings, and with D3 chose the arrangement, and but for magnetic metals and some other magnets set the film's thinning and inner displacements and each slab's far face, which DFT holds as they are. r²SCAN+rVV10 in our DFT code (PAW, 480 eV, dipole correction) relaxed up to 6 Å on each side of the interface, and the same atoms of each slab alone, for up to three pairs of endings. The values are those of the pair with the highest work of separation less the cost of its two cuts, which is the potential's less what the bare slabs gain in DFT. Band edges are those of the unstrained bulk crystals in HSE06, plus any spin–orbit shift from r²SCAN in VASP, lined up by the atoms' potentials in each slab's middle, and followed to the interface along any field there.", "check_against_measurements": {"summary": "The valence offsets were compared with published measurements on 103 pairs, whatever face was measured, and the conduction offsets on 40, many of them derived from measured gaps. They were 0.91 and 0.93 eV off (root mean square). Half of the valence offsets were within 0.38 eV, but 19 missed by over 1 eV, and the worst by 3.9 eV. Sorted afterwards, those with a face that is said to be made neutral by a partly filled plane, or with a warning of a field, did no better than predicting no change, and those with a gap of over 6 eV were about 1.2 eV off. The work and the dipole are unchecked. About a fifth of the library was added after this comparison: most of its magnets, ordered alloys and semimetals, every crystal of over 24 atoms, and those with Pr, Nd or a noble gas.", "properties": {"valence offset": {"bar": "missed, with a mean error in a change of 0.92 eV, against a bar of 0.35 and 1.76 for predicting no change", "least_change_taken_as_resolved": "0.95 eV"}, "conduction offset": {"bar": "missed, with a mean error in a change of 0.70 eV, against a bar of 0.35 and 1.42 for predicting no change", "least_change_taken_as_resolved": "0.95 eV"}}}, "warnings": ["Nothing tests how far the two crystals would react in time, or whether this interface could be grown. Other faces, endings or oxygen contents can give very different values."], "caution": "Some of these results are doubtful; see the notes after them.", "substrate": {"formula": "RuSe2", "space_group": "Pa-3", "lattice_lengths_A": [5.957, 5.957, 5.957], "face": "(100)", "cells_in_the_ending": 1, "outer_planes_before_relaxing": "Se₂, Ru₂ at 0.7 Å, Se₂ at 1.4 Å, Se₂ at 3.0 Å", "on_the_relaxed_bare_face": "each element's outermost atom lies at a depth of 0.0 Å for Se and 0.8 Å for Ru", "hse06_gap_eV": 1.23, "r2scan_rvv10_gap_without_spin_orbit_coupling_eV": 0.47, "spin_orbit_coupling_included": true, "bare_ionisation_energy_eV": 5.94, "bare_electron_affinity_eV": 4.71}, "film": {"formula": "BaHfN2", "space_group": "P4/nmm", "lattice_lengths_A": [4.123, 4.123, 8.356], "face": "(001)", "cells_in_the_ending": 1, "outer_planes_before_relaxing": "BaN, Hf at 2.2 Å, N₂ at 2.9 Å", "on_the_relaxed_bare_face": "each element's outermost atom lies at a depth of 0.0 Å for Ba, 0.3 Å for N and 2.2 Å for Hf", "note": "The lattice lengths are the unstrained crystal's, and the bare levels the strained film's.", "hse06_gap_eV": 2.14, "r2scan_rvv10_gap_without_spin_orbit_coupling_eV": 1.6, "spin_orbit_coupling_included": true, "bare_ionisation_energy_eV": 2.77, "bare_electron_affinity_eV": 0.63}, "fit": "2 cells of BaHfN₂(001) on 1 of RuSe₂(100), with [1-10] along [010], in 35.5 Å² and 96 atoms; the film is strained by +2.2% and +2.2% in the plane and −1.9% along its normal", "values": {"valence_offset_eV": 1.08, "conduction_offset_eV": 2.0, "work_of_separation_J_per_m2": 0.64, "shortest_distance_across_A": 3.28, "interface_dipole_eV": -2.08, "alignment": "staggered (type II), with the lower conduction edge in RuSe₂ and the higher valence edge in BaHfN₂"}, "standard_errors": {"valence_offset_eV": 0.2, "conduction_offset_eV": 0.2, "interface_dipole_eV": 0.2}, "definitions": {"valence_offset_eV": "The film's valence edge less the substrate's.", "conduction_offset_eV": "The film's conduction edge less the substrate's.", "work_of_separation_J_per_m2": "The energy to part the interface into two relaxed slabs, with the film still strained.", "shortest_distance_across_A": "The shortest distance between an atom of the substrate and one of the film.", "interface_dipole_eV": "How far joining raises the film's levels against the substrate's, from where a common vacuum level puts them.", "standard_errors": "Rough allowances for tied endings, a field in a slab, charge in r²SCAN's bands or a semimetal's gap on the k-mesh. They aren't statistical, and leave out the method's own error."}, "search": ["the learned potential PET-MAD, with D3's dispersion, relaxed 32 placings, and has a work of separation of 0.85 J/m² for this one", "RuSe₂ ends, before relaxing and in one cell of its face, in Se₂, Ru₂ at 0.7 Å, Se₂ at 1.4 Å, Se₂ at 3.0 Å", "BaHfN₂ ends, before relaxing and in one cell of its face, in BaN, Hf at 2.2 Å, N₂ at 2.9 Å"], "other_endings": [], "bonding": "shortest distance across 3.28 Å (Ba–Se, the film's atom first); contacts within 1.17 times their covalent radii and 0.7 Å of both atoms' shortest: Ba–Se 8.5 per nm² at 3.28–3.90 Å", "structure": {"cell_A": [[5.957, 0.0, 0.0], [0.0, 5.957, 0.0], [0.0, 0.0, 61.44]], "symbols": "Se Se Ru Ru Se Se Se Se Ru Ru Se Se Se Se Ru Ru Se Se Se Se Ru Ru Se Se Se Se Ru Ru Se Se Se Se Ru Ru Se Se Se Se Ru Ru Se Se Se Se Ru Ru Se Se Ba N Hf N N Hf N Ba Ba N Hf N N Hf N Ba Ba N Hf N N Hf N Ba Ba N Hf N N Hf N Ba Ba N Hf N N Hf N Ba Ba N Hf N N Hf N Ba", "substrate_atoms": 48, "positions_from_the_learned_potential_A": [[3.71, 3.69, 6.91], [5.23, 0.7, 6.92], [5.89, 2.89, 7.73], [3.05, 5.87, 7.74], [2.26, 2.22, 8.25], [0.72, 5.19, 8.25], [3.7, 5.23, 9.88], [5.24, 2.26, 9.88], [0.0, 0.01, 10.58], [2.98, 2.98, 10.57], [2.25, 0.73, 11.29], [0.73, 3.71, 11.29], [3.69, 3.69, 12.85], [5.24, 0.71, 12.85], [0.0, 2.98, 13.56], [2.98, 0.0, 13.56], [2.26, 2.26, 14.27], [0.71, 5.24, 14.27], [3.69, 5.24, 15.82], [5.24, 2.26, 15.82], [0.0, 0.0, 16.54], [2.98, 2.98, 16.54], [2.26, 0.71, 17.25], [0.71, 3.69, 17.25], [3.69, 3.69, 18.8], [5.24, 0.71, 18.8], [0.0, 2.98, 19.52], [2.98, 0.0, 19.52], [2.26, 2.26, 20.23], [0.71, 5.24, 20.23], [3.69, 5.24, 21.78], [5.24, 2.26, 21.78], [0.0, 0.0, 22.5], [2.98, 2.98, 22.5], [2.26, 0.71, 23.21], [0.71, 3.69, 23.21], [3.7, 3.71, 24.76], [5.23, 0.73, 24.76], [0.0, 2.99, 25.49], [2.97, 0.01, 25.49], [2.26, 2.26, 26.17], [0.72, 5.24, 26.18], [3.7, 5.18, 27.8], [5.22, 2.2, 27.81], [0.05, 5.87, 28.34], [2.93, 2.89, 28.33], [2.25, 0.71, 29.15], [0.74, 3.68, 29.17], [2.5, 2.53, 54.53], [5.47, 2.52, 54.24], [5.47, 2.53, 52.29], [1.01, 4.01, 51.61], [1.0, 1.04, 51.61], [2.49, 2.53, 50.93], [2.49, 2.53, 48.96], [5.47, 2.53, 48.77], [2.49, 2.53, 46.26], [5.47, 2.53, 46.07], [5.47, 2.53, 44.1], [1.0, 4.02, 43.42], [1.0, 1.04, 43.42], [2.49, 2.53, 42.73], [2.49, 2.53, 40.76], [5.47, 2.53, 40.58], [2.49, 2.53, 38.06], [5.47, 2.53, 37.87], [5.47, 2.53, 35.9], [1.01, 4.02, 35.25], [1.0, 1.03, 35.26], [2.5, 2.52, 34.55], [2.56, 2.56, 32.62], [5.36, 2.37, 32.09], [5.48, 5.51, 54.53], [2.5, 5.5, 54.24], [2.49, 5.51, 52.29], [3.98, 1.04, 51.61], [3.98, 4.01, 51.61], [5.47, 5.5, 50.93], [5.47, 5.51, 48.96], [2.49, 5.51, 48.77], [5.47, 5.51, 46.26], [2.49, 5.51, 46.07], [2.49, 5.51, 44.1], [3.98, 1.04, 43.42], [3.98, 4.02, 43.42], [5.47, 5.51, 42.73], [5.47, 5.51, 40.76], [2.49, 5.51, 40.58], [5.47, 5.51, 38.06], [2.49, 5.51, 37.87], [2.49, 5.5, 35.9], [3.99, 1.03, 35.27], [3.98, 4.01, 35.26], [5.47, 5.51, 34.54], [5.52, 5.58, 32.61], [2.35, 5.35, 32.18]], "relaxed_positions_A": [[3.71, 3.69, 6.91], [5.23, 0.7, 6.92], [5.89, 2.89, 7.73], [3.05, 5.87, 7.74], [2.26, 2.22, 8.25], [0.72, 5.19, 8.25], [3.7, 5.23, 9.88], [5.24, 2.26, 9.88], [0.0, 0.01, 10.58], [2.98, 2.98, 10.57], [2.25, 0.73, 11.29], [0.73, 3.71, 11.29], [3.69, 3.69, 12.85], [5.24, 0.71, 12.85], [0.0, 2.98, 13.56], [2.98, 0.0, 13.56], [2.26, 2.26, 14.27], [0.71, 5.24, 14.27], [3.69, 5.24, 15.82], [5.24, 2.26, 15.82], [0.0, 0.0, 16.54], [2.98, 2.98, 16.54], [2.26, 0.71, 17.25], [0.71, 3.69, 17.25], [3.69, 3.69, 18.8], [5.24, 0.71, 18.8], [0.0, 2.98, 19.52], [2.98, 0.0, 19.52], [2.26, 2.26, 20.23], [0.71, 5.24, 20.23], [3.69, 5.24, 21.78], [5.24, 2.26, 21.78], [0.0, 0.0, 22.5], [2.98, 2.98, 22.5], [2.26, 0.71, 23.21], [0.71, 3.69, 23.21], [3.69, 3.69, 24.74], [5.23, 0.71, 24.75], [-0.01, 2.97, 25.48], [2.97, -0.01, 25.48], [2.25, 2.25, 26.18], [0.7, 5.23, 26.19], [3.68, 5.16, 27.76], [5.2, 2.18, 27.76], [0.01, 5.85, 28.36], [2.91, 2.88, 28.36], [2.21, 0.7, 29.11], [0.72, 3.67, 29.14], [2.55, 2.56, 54.36], [5.52, 2.55, 54.08], [5.52, 2.56, 52.13], [1.06, 4.05, 51.44], [1.05, 1.07, 51.44], [2.54, 2.56, 50.77], [2.54, 2.56, 48.8], [5.52, 2.56, 48.61], [2.54, 2.56, 46.1], [5.52, 2.56, 45.91], [5.52, 2.56, 43.94], [1.05, 4.05, 43.25], [1.05, 1.07, 43.26], [2.54, 2.56, 42.57], [2.54, 2.56, 40.6], [5.52, 2.56, 40.41], [2.54, 2.56, 37.9], [5.52, 2.56, 37.71], [5.52, 2.56, 35.74], [1.06, 4.05, 35.07], [1.05, 1.07, 35.07], [2.55, 2.56, 34.38], [2.63, 2.62, 32.44], [5.45, 2.46, 32.05], [5.53, 5.54, 54.36], [2.55, 5.53, 54.08], [2.54, 5.54, 52.13], [4.03, 1.07, 51.44], [4.03, 4.05, 51.44], [5.52, 5.54, 50.77], [5.52, 5.54, 48.8], [2.54, 5.54, 48.61], [5.52, 5.54, 46.1], [2.54, 5.54, 45.91], [2.54, 5.54, 43.94], [4.03, 1.07, 43.25], [4.03, 4.05, 43.26], [5.52, 5.54, 42.57], [5.52, 5.54, 40.6], [2.54, 5.54, 40.41], [5.52, 5.54, 37.9], [2.54, 5.54, 37.71], [2.54, 5.54, 35.74], [4.04, 1.07, 35.09], [4.03, 4.05, 35.09], [5.52, 5.54, 34.38], [5.52, 5.61, 32.43], [2.49, 5.43, 32.14]], "largest_force_eV_per_A": 0.048}, "notes_on_the_results": {"warnings": ["In r²SCAN's narrower gaps the two crystals' bands overlap, so charge that passes between them may make the offsets too small."]}, "run_times": ["structure search with the learned potential PET-MAD and D3 (96 atoms): 241 s on 16 vCPUs (AMD EPYC).", "r²SCAN+rVV10 potentials and edges of a bulk crystal in our DFT code, 2 runs (8 to 12 atoms): 6 s each on 16 vCPUs (AMD EPYC).", "HSE06 band edges of a bulk crystal in our DFT code, 2 runs (8 to 12 atoms): 8 to 13 s each on 16 vCPUs (AMD EPYC, Intel Xeon).", "r²SCAN+rVV10 relaxation of a slab in our DFT code, 3 runs (48 to 96 atoms): 122 to 2,857 s each on 16 vCPUs (AMD EPYC, Intel Xeon).", "r²SCAN+rVV10 single point of a slab in our DFT code, 3 runs (48 to 96 atoms): 33 to 596 s each on 16 vCPUs (AMD EPYC, Intel Xeon)."]}